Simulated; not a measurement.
{"series": "Local modes of N_O–Sr_Zr in monoclinic ZrO₂, by charge", "what_changes": "the charge", "about": "These values are gathered from the members' own records, and the series may have further members that aren't given here. A pair of members is compared in the methods that have both. The methods disagree on it if two put it in opposite orders, each by more than any stated margin, and it's otherwise too close to tell if one is within that margin. Signs are counted likewise. A percentage is null where the mean size is within the margin. Agreement between methods doesn't show that they're right.", "quantities": [{"quantity": "the harmonic wavenumber of the highest local vibrational mode of the defect's light atoms and their neighbours, in cm⁻¹", "methods_and_checks": ["Plane-wave PAW DFT in VASP, by finite displacements, in cells of 64 to 224 sites. Each method relaxes the defect itself, on one fixed lattice. A mode counts as local only outside the host's phonon bands, so a defect with none may still vibrate faster than one whose mode lies in a gap between them. Another method's value is for the mode that is highest in r²SCAN, though it may not be that method's own highest. It's r²SCAN's value times their ratio, which may be from a smaller cell or fewer k-points. A small v is a vacancy. For modes of heavier atoms, r²SCAN passed a check against 45 measured lines in semiconductors, with none in an oxide. It found no mode for one. Its harmonic values of the rest were 2.0% off on average and 9% at worst, and its changes between defects in one host were 8% off, with the right sign in 269 of the 270 that were over 3%. HSE06 was about 2% off, and PBEsol and RPBE 3 to 4% too low."], "members": [{"member": "-1", "note": "In r²SCAN it lies 4% above the host's phonon bands, but so near them that the longest longitudinal optical waves, which the cell lacks, may reach it. The light atom with the largest share is N (57%), which is nearest to O at 1.52 Å and Zr at 2.08 Å.", "r²SCAN": 842.0, "HSE06": 904.0, "PBEsol": 860.0, "RPBE": 824.0}, {"member": "+3", "note": "In r²SCAN it lies 57% above the host's phonon bands. The light atom with the largest share is N (56%), which is nearest to O at 1.27 Å and O at 1.27 Å.", "r²SCAN": 1269.0, "HSE06": 1391.0, "PBEsol": 1239.0, "RPBE": 1208.0}], "agreement": {"margin": 10.0, "all methods": {"on_each_member's_sign": {"agree": 2, "disagree": 0}, "on_each_pair's_order": {"agree": 1, "disagree": 0}}, "HSE06 against r²SCAN": {"on_each_member's_sign": {"agree": 2, "disagree": 0}, "on_each_pair's_order": {"agree": 1, "disagree": 0}, "mean_difference": 92.0, "mean_absolute_difference_as_percent_of_the_mean_size": 8.7, "mean_absolute_difference_in_changes_between_members_as_percent_of_their_mean_size": 14.1}, "PBEsol against r²SCAN": {"on_each_member's_sign": {"agree": 2, "disagree": 0}, "on_each_pair's_order": {"agree": 1, "disagree": 0}, "mean_difference": -6.0, "mean_absolute_difference_as_percent_of_the_mean_size": 2.3, "mean_absolute_difference_in_changes_between_members_as_percent_of_their_mean_size": 11.2}, "RPBE against r²SCAN": {"on_each_member's_sign": {"agree": 2, "disagree": 0}, "on_each_pair's_order": {"agree": 1, "disagree": 0}, "mean_difference": -39.5, "mean_absolute_difference_as_percent_of_the_mean_size": 3.7, "mean_absolute_difference_in_changes_between_members_as_percent_of_their_mean_size": 10.1}}}]}